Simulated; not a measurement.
{"series": "Ordered monolayers: R–OH → RO* + ½ H₂; bare Ta(110); 4.35 molecules per nm²", "what_changes": "the tail", "about": "These values are gathered from the members' own records, and the series may have further members that aren't given here. A pair of members is compared in the methods that have both. The methods disagree on it if two put it in opposite orders, each by more than any stated margin, and it's otherwise too close to tell if one is within that margin. Signs are counted likewise. A percentage is null where the mean size is within the margin. Agreement between methods doesn't show that they're right.", "quantities": [{"quantity": "the energy of the equation, per molecule, in eV", "methods_and_checks": ["Plane-wave PAW DFT in VASP 6.6.1, at 0 K with no vibrations. rev-vdW-DF2 relaxed the structures, and r²SCAN+rVV10, optB88-vdW and BEEF-vdW are single points on those. These calculations missed our marks against measured monolayers, as their changes of work function are off by 69 to 87%, mostly too negative, and their energies are unchecked. A second, harder search of 55 random layers found a packing over 0.1 eV lower for 3 of them, by up to 0.3 eV (16%). It moved their changes of work function, which depend strongly on the packing, by about 0.14 eV (12%) on average, and by up to 1.6 eV."], "members": [{"member": "R = phenyl", "note": "A ring has leant over, and binds the metal through its own carbons, so its values are unlike an upright layer's, which in BEEF-vdW is often the lower.", "rev-vdW-DF2": -2.72, "r²SCAN+rVV10": -3.09, "optB88-vdW": -2.68, "BEEF-vdW": -1.94}, {"member": "R = octyl", "rev-vdW-DF2": -2.8, "r²SCAN+rVV10": -2.98, "optB88-vdW": -3.08, "BEEF-vdW": -2.45}, {"member": "R = dodecyl", "rev-vdW-DF2": -3.13, "r²SCAN+rVV10": -3.32, "optB88-vdW": -3.54, "BEEF-vdW": -2.73}, {"member": "R = octadecyl", "rev-vdW-DF2": -3.6, "r²SCAN+rVV10": -3.77, "optB88-vdW": -4.22, "BEEF-vdW": -3.19}], "agreement": {"margin": 0.1, "all methods": {"on_each_member's_sign": {"agree": 4, "disagree": 0}, "on_each_pair's_order": {"agree": 5, "disagree": 1}}, "r²SCAN+rVV10 against rev-vdW-DF2": {"on_each_member's_sign": {"agree": 4, "disagree": 0}, "on_each_pair's_order": {"agree": 5, "disagree": 0, "too_close_to_tell": 1}, "mean_difference": -0.227, "mean_absolute_difference_as_percent_of_the_mean_size": 7.4, "mean_absolute_difference_in_changes_between_members_as_percent_of_their_mean_size": 20.5}, "optB88-vdW against rev-vdW-DF2": {"on_each_member's_sign": {"agree": 4, "disagree": 0}, "on_each_pair's_order": {"agree": 5, "disagree": 0, "too_close_to_tell": 1}, "mean_difference": -0.318, "mean_absolute_difference_as_percent_of_the_mean_size": 11.0, "mean_absolute_difference_in_changes_between_members_as_percent_of_their_mean_size": 71.0}, "BEEF-vdW against rev-vdW-DF2": {"on_each_member's_sign": {"agree": 4, "disagree": 0}, "on_each_pair's_order": {"agree": 5, "disagree": 0, "too_close_to_tell": 1}, "mean_difference": 0.485, "mean_absolute_difference_as_percent_of_the_mean_size": 15.8, "mean_absolute_difference_in_changes_between_members_as_percent_of_their_mean_size": 43.8}}}, {"quantity": "the change of work function, in eV", "methods_and_checks": ["Plane-wave PAW DFT in VASP 6.6.1, at 0 K with no vibrations. rev-vdW-DF2 relaxed the structures, and r²SCAN+rVV10, optB88-vdW and BEEF-vdW are single points on those. These calculations missed our marks against measured monolayers, as their changes of work function are off by 69 to 87%, mostly too negative, and their energies are unchecked. A second, harder search of 55 random layers found a packing over 0.1 eV lower for 3 of them, by up to 0.3 eV (16%). It moved their changes of work function, which depend strongly on the packing, by about 0.14 eV (12%) on average, and by up to 1.6 eV."], "members": [{"member": "R = phenyl", "note": "A ring has leant over, and binds the metal through its own carbons, so its values are unlike an upright layer's, which in BEEF-vdW is often the lower.", "rev-vdW-DF2": -1.9, "r²SCAN+rVV10": -2.07, "optB88-vdW": -1.85, "BEEF-vdW": -1.8}, {"member": "R = octyl", "rev-vdW-DF2": -2.29, "r²SCAN+rVV10": -2.46, "optB88-vdW": -2.27, "BEEF-vdW": -2.25}, {"member": "R = dodecyl", "rev-vdW-DF2": -2.3, "r²SCAN+rVV10": -2.46, "optB88-vdW": -2.28, "BEEF-vdW": -2.26}, {"member": "R = octadecyl", "rev-vdW-DF2": -2.39, "r²SCAN+rVV10": -2.54, "optB88-vdW": -2.37, "BEEF-vdW": -2.34}], "agreement": {"margin": 0.3, "all methods": {"on_each_member's_sign": {"agree": 4, "disagree": 0}, "on_each_pair's_order": {"agree": 3, "disagree": 0, "too_close_to_tell": 3}}, "r²SCAN+rVV10 against rev-vdW-DF2": {"on_each_member's_sign": {"agree": 4, "disagree": 0}, "on_each_pair's_order": {"agree": 3, "disagree": 0, "too_close_to_tell": 3}, "mean_difference": -0.162, "mean_absolute_difference_as_percent_of_the_mean_size": 7.3, "mean_absolute_difference_in_changes_between_members_as_percent_of_their_mean_size": null}, "optB88-vdW against rev-vdW-DF2": {"on_each_member's_sign": {"agree": 4, "disagree": 0}, "on_each_pair's_order": {"agree": 3, "disagree": 0, "too_close_to_tell": 3}, "mean_difference": 0.0275, "mean_absolute_difference_as_percent_of_the_mean_size": 1.2, "mean_absolute_difference_in_changes_between_members_as_percent_of_their_mean_size": null}, "BEEF-vdW against rev-vdW-DF2": {"on_each_member's_sign": {"agree": 4, "disagree": 0}, "on_each_pair's_order": {"agree": 3, "disagree": 0, "too_close_to_tell": 3}, "mean_difference": 0.0575, "mean_absolute_difference_as_percent_of_the_mean_size": 2.6, "mean_absolute_difference_in_changes_between_members_as_percent_of_their_mean_size": null}}}]}